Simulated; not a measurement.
{"series": "Adsorption of the compounds MCl5 on amorphous Al₂O₃ with 7.2 OH per nm²", "what_changes": "the central atom M", "about": "These values are gathered from the members' own records, and the series may have further members that aren't given here. A pair of members is compared in the methods that have both. The methods disagree on it if two put it in opposite orders, each by more than any stated margin, and it's otherwise too close to tell if one is within that margin. Signs are counted likewise. A percentage is null where the mean size is within the margin. Agreement between methods doesn't show that they're right.", "quantities": [{"quantity": "adsorption energy, in eV", "methods_and_checks": ["Plane-wave PAW DFT, with one adsorbate in a periodic slab's cell. A learned potential proposed the poses, r²SCAN+rVV10 relaxed the best, and the other functionals took its lowest structure, which they relaxed again on metals and left as it was elsewhere, so another form may be lower in them. Each value is for the lowest structure found in which the adsorbate stays whole, counted from the clean slab and the free adsorbate, and is negative for binding. A member that reacted in every start, or in effect in its lowest structure, is missing. Reactions weren't searched for and no barrier was calculated, so a member with no remark on a lower product may be only metastable too. Members can also differ in their cell, as each one's coverage shows, and unlike surfaces in their slab's thickness and in how fully they're ended."], "members": [{"member": "NbCl5", "note": "0.9 per nm²; Nb bonded to the surface's O at 2.12 Å, hydrogen-bonded; counted from a metastable form of the clean slab; its class is unchecked against measurements", "r²SCAN+rVV10": -1.99, "rev-vdW-DF2": -1.73, "RPBE-D3": -1.78, "HSE06-D3": -2.09, "ωB97M-V": -2.05}, {"member": "MoCl5", "note": "0.9 per nm²; Mo bonded to the surface's O at 2.09 Å, hydrogen-bonded; counted from a metastable form of the clean slab; its class is unchecked against measurements", "r²SCAN+rVV10": -1.96, "rev-vdW-DF2": -1.71, "RPBE-D3": -1.79, "HSE06-D3": -2.05, "ωB97M-V": -1.97}, {"member": "TaCl5", "note": "0.9 per nm²; Ta bonded to the surface's O at 1.84 Å, hydrogen-bonded, with 1 O–H bond of the slab opened, reaching below the outermost atoms; counted from a metastable form of the clean slab; its class is unchecked against measurements", "r²SCAN+rVV10": -2.13, "rev-vdW-DF2": -1.8, "RPBE-D3": -1.77, "HSE06-D3": -2.3, "ωB97M-V": -2.34}, {"member": "WCl5", "note": "0.9 per nm²; W bonded to the surface's O at 1.79 Å, hydrogen-bonded, with 2 O–H bonds of the slab opened, reaching below the outermost atoms; counted from a metastable form of the clean slab; its class is unchecked against measurements", "r²SCAN+rVV10": -2.66, "rev-vdW-DF2": -2.23, "RPBE-D3": -2.24, "HSE06-D3": -2.87, "ωB97M-V": -2.92}], "agreement": {"margin": 0.05, "all methods": {"on_each_member's_sign": {"agree": 4, "disagree": 0}, "on_each_pair's_order": {"agree": 3, "disagree": 0, "too_close_to_tell": 3}}, "rev-vdW-DF2 against r²SCAN+rVV10": {"on_each_member's_sign": {"agree": 4, "disagree": 0}, "on_each_pair's_order": {"agree": 5, "disagree": 0, "too_close_to_tell": 1}, "mean_difference": 0.318, "mean_absolute_difference_as_percent_of_the_mean_size": 14.5, "mean_absolute_difference_in_changes_between_members_as_percent_of_their_mean_size": 27.2}, "RPBE-D3 against r²SCAN+rVV10": {"on_each_member's_sign": {"agree": 4, "disagree": 0}, "on_each_pair's_order": {"agree": 3, "disagree": 0, "too_close_to_tell": 3}, "mean_difference": 0.29, "mean_absolute_difference_as_percent_of_the_mean_size": 13.3, "mean_absolute_difference_in_changes_between_members_as_percent_of_their_mean_size": 40.2}, "HSE06-D3 against r²SCAN+rVV10": {"on_each_member's_sign": {"agree": 4, "disagree": 0}, "on_each_pair's_order": {"agree": 5, "disagree": 0, "too_close_to_tell": 1}, "mean_difference": -0.142, "mean_absolute_difference_as_percent_of_the_mean_size": 6.5, "mean_absolute_difference_in_changes_between_members_as_percent_of_their_mean_size": 19.2}, "ωB97M-V against r²SCAN+rVV10": {"on_each_member's_sign": {"agree": 4, "disagree": 0}, "on_each_pair's_order": {"agree": 5, "disagree": 0, "too_close_to_tell": 1}, "mean_difference": -0.135, "mean_absolute_difference_as_percent_of_the_mean_size": 6.2, "mean_absolute_difference_in_changes_between_members_as_percent_of_their_mean_size": 40.2}}}]}